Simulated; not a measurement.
{"formula": "NH4ReCl6", "space_group": "C2/c", "property": "Bader charges", "method": {"name": "r²SCAN+rVV10, with Bader's analysis of the density", "program": "our DFT code", "known_error": "In our tests on over 100 crystals, our DFT code's and VASP's mean charges of an element differed by 0.01 e in the median, and by about 0.3 e at most, in perchlorates, where our DFT code's match a calculation with all the electrons."}, "notes": ["A Bader charge is not an oxidation state: in a salt it's usually smaller, and in an alloy it also counts how the atoms share the space.", "Our own script averages the atoms' charges, and gives any maximum of the density on a bond between two like atoms of a non-metal or metalloid to those atoms.", "Electrons between the atoms, as in an electride, count as an atom's unless the density has a maximum there.", "The values leave out spin–orbit coupling.", "The remaining notes are on the crystal's structure and ground state.", "Without a U, r²SCAN+rVV10 can turn an insulating oxide or halide with moments into a metal.", "The magnetic orders were compared without spin–orbit coupling, which is strong on Re, and can change which is lowest.", "r²SCAN+rVV10 can give a metal moments that are too large, or that the real one lacks, and can choose the wrong order."], "caution": "The crystal's structure or ground state is in some doubt; see the notes after the results.", "values": {"mean_charges_e": {"N": -1.13, "H": 0.49, "Re": 1.98, "Cl": -0.47}, "mean_basin_volumes_Å3": {"N": 15.2, "H": 2.8, "Re": 12.4, "Cl": 27.2}}, "structure": {"cell": {"a": 11.512, "b": 6.062, "c": 11.769, "beta": 100.63}, "sites": [["N", "4e", 0, 0.1007, 0.25], ["H", "8f", 0.0278, -0.0029, 0.8207], ["H", "8f", 0.0688, 0.1978, 0.2348], ["Re", "4c", 0.25, 0.25, 0], ["Cl", "8f", 0.0775, 0.397, 0.8958], ["Cl", "8f", 0.1475, 0.0635, 0.5348], ["Cl", "8f", 0.21, 0.4134, 0.1677]], "relaxed_in": "r²SCAN+rVV10", "starting_structure": "a guess, made by putting other elements into another crystal's structure, and relaxing or resizing it with learned potentials"}, "ground_state": {"method": "r²SCAN+rVV10", "program": "our DFT code", "energy_above_hull_meV_per_atom": 1, "magnetic_order": "ferromagnetic", "kind_of_order_is_decided_in_this_method": false}, "notes_on_the_results": {"notes": ["The remaining notes are on the crystal's structure and ground state.", "The magnetic order is undecided, since the lowest states are too close to rank with confidence.", "The ground state's Fermi level lies about 0.3 eV below a gap of about 0.7 eV, with 2 holes between them for every 24 atoms."]}, "run_times": {"this_property": ["Our DFT code, r²SCAN+rVV10 single point with Bader charges (24 atoms, 256 k-points, spin-polarised): 1.7 min on 16 vCPUs (Intel Xeon)."]}}